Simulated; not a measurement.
{"formula": "La3Pt4Sb4", "space_group": "Immm", "property": "plasma frequency and Fermi velocity", "method": {"name": "r²SCAN", "program": "The DFT code and BoltzTraP2 26.3.1", "known_error": "In our tests on 28 metals, its plasma frequencies missed the measured ones by 13% in the median and were mostly too high, most of all in the magnets Fe and FeSn, at 1.7 and 2.6 times the measured."}, "notes": ["BoltzTraP2 interpolated the bands from 927 irreducible k-points. The sums over the Fermi surface are at 300 K, without spin–orbit coupling. The plasma frequency is Drude's, unscreened. All electrons are taken to have one mean free path λ, which isn't calculated. Correlations that make electrons heavier are left out."], "values": {"plasma_frequency_eV": 2.4, "rms_fermi_velocity_1e5_m_per_s": 4.28, "resistivity_times_mean_free_path_1e-16_ohm_m2": 38.7, "lowest_plasma_frequency_eV": 1.27, "highest_plasma_frequency_eV": 2.8, "resistivity_times_mean_free_path_along_best_axis_1e-16_ohm_m2": 28.3, "resistivity_times_mean_free_path_along_worst_axis_1e-16_ohm_m2": 124}, "structure": {"cell": {"a": 4.44, "b": 4.661, "c": 26.227}, "sites": [["La", "2a", 0, 0, 0], ["La", "4j", 0.5, 0, 0.3452], ["Pt", "4i", 0, 0, 0.2545], ["Pt", "4j", 0.5, 0, 0.0955], ["Sb", "4i", 0, 0, 0.4453], ["Sb", "4j", 0.5, 0, 0.1951]], "relaxed_in": "r²SCAN", "starting_structure": "a guess, made by putting other elements into a known structure and scaling its cell"}, "ground_state": {"method": "r²SCAN", "program": "dft", "energy_above_hull_meV_per_atom": 77, "magnetic_order": "none"}, "notes_on_the_results": {"notes": ["The plasma frequency is 2.80 eV along a, 2.79 along b and 1.27 along c, with a root mean square of 2.40. On their own k-mesh, these sums have 0.30 states per eV and atom at the Fermi level.", "The resistivity times λ is 28.3 × 10⁻¹⁶ Ω m² along b, 29.3 along a and 124 along c, with a harmonic mean of 38.7."]}, "run_times": {"this_property": ["r²SCAN single point with band energies, 7 runs (11 atoms, 200 k-points): from 11 s (bands at 67 k-points) to 46 s (bands at 927 k-points) on 16 vCPUs, summing to 3.7 min.", "BoltzTraP2, band interpolation and Boltzmann transport, 4 runs (11 atoms, 6 bands): from 2 s (67 irreducible k-points) to 7 s (927 irreducible k-points) on 4 vCPUs (AMD EPYC), summing to 16 s.", "Together these used 61 vCPU-minutes."]}}